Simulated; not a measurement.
{"formula": "Sr2AuAl6Si4", "space_group": "R-3m", "property": "orbital make-up of the electronic states", "method": {"name": "r²SCAN, with Löwdin's projections of the states", "program": "our DFT code", "known_error": "In our tests on 61 crystals, our DFT code and VASP agreed within 0.05 eV on a centre and 1 point on a share nine times in ten, but another choice of orbitals often changes a share by 10 to 60% of itself, and typically moves a centre by 0.1 eV, or by 0.3 for an early metal's d and 0.7 for a metal's p."}, "notes": ["Our DFT code projects the states on free atoms' orbitals, made orthogonal by Löwdin's method, and our own script averages over energy, so counts and shares are approximate.", "A shell's centre is the mean energy of the middle 80% of its filled states, over all its element's atoms, and its marks are the means around their 10% and 90% points. Its count includes its share of the bonds, so a formally empty shell has one too.", "Energies are from the Fermi level, and states are counted down to −12 eV, or −17 for Al 3p and Si 3p. A shell may have gaps between its marks, so its centre is a mean and needn't be a level. Weight in a distant band can pull a mark far out, and the centre too.", "Densities of states are of both spins, and are converged to about 5%, except beside narrow peaks and in dips. Those at the Fermi level are averaged over about 0.1 eV, so beside a steep edge they take in its tail.", "The rest of the states lies in shells that aren't named, such as most elements' outer s, or in no orbital, as between the atoms. Most metals' empty p shells aren't projected on, so their neighbours' counts and shares take in part of that weight.", "The empty d shell of Sr is projected on for the shares, and not for the counts.", "The d shell of Sr is wide enough to take in part of the neighbours' states, so its weight at the Fermi level can be too high.", "These states are calculated without spin–orbit coupling, which would split Au 5d."], "structure": {"cell": {"a": 4.187, "c": 55.436}, "sites": [["Sr", "6c", 0, 0, 0.4327], ["Au", "3a", 0, 0, 0], ["Al", "6c", 0, 0, 0.0475], ["Al", "6c", 0, 0, 0.1835], ["Al", "6c", 0, 0, 0.317], ["Si", "6c", 0, 0, 0.1368], ["Si", "6c", 0, 0, 0.2713]], "relaxed_in": "r²SCAN", "starting_structure": "a guess, made by putting other elements into another crystal's structure, and relaxing or resizing it with learned potentials"}, "values": {"filled_shells": {"Au 5d": {"electrons_per_atom": 9.5, "centre_eV": -6.4, "lower_mark_eV": -7.2, "upper_mark_eV": -5.1}, "Al 3p": {"electrons_per_atom": 2.1, "centre_eV": -4.16, "lower_mark_eV": -8.8, "upper_mark_eV": -1.1}, "Si 3p": {"electrons_per_atom": 3.5, "centre_eV": -2.58, "lower_mark_eV": -5.4, "upper_mark_eV": -0.8}}, "states_at_the_fermi_level_per_eV_per_atom": 0.13, "mean_states_per_eV_per_atom_in_ranges_from_the_fermi_level": {"−1.5 to 0 eV": 0.34, "−0.3 to 0 eV": 0.19, "0 to 0.3 eV": 0.12, "0 to 1.5 eV": 0.2}, "shares_at_the_fermi_level_percent": {"Si 3p": 40, "Al 3p": 32, "Sr 4d": 10, "Au 5d": 2, "the rest": 16}, "states_at_the_fermi_level_per_eV_per_atom_of_its_element": {"Sr 4d": 0.086, "Au 5d": 0.03, "Al 3p": 0.093, "Si 3p": 0.17}}, "ground_state": {"method": "r²SCAN", "program": "our DFT code", "energy_above_hull_meV_per_atom": 0, "magnetic_order": "none"}, "notes_on_the_results": {"notes": ["Within 1.5 eV of the Fermi level the density of states, per eV and atom and averaged over about 0.1 eV, is highest (0.53) at −1.15 eV. Within 1.5 eV of the Fermi level it is lowest (0.11) at +0.40 eV."]}, "run_times": {"this_property": ["Our DFT code, r²SCAN single point with density of states, 2 runs (13 atoms, 10×10×10 k-mesh, 18×18×18 k-mesh for the density of states): 49 to 59 s each on 16 vCPUs (AMD EPYC).", "Of these, the runs added for the analysis of the shells (methods run: r²SCAN) used 16 vCPU-minutes.", "Of these, the runs added for the analysis of the Fermi level (methods run: r²SCAN) used 13 vCPU-minutes.", "A calculation may also rest on runs that weren't added for it."]}}